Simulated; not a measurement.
{"formula": "AgAs3S5", "space_group": "C2/m", "property": "band gap", "method": {"name": "HSE06, without phonons or spin–orbit coupling, but for the values that name the coupling", "program": "dft", "known_error": "In our tests on 80 compounds of Cu or Ag, HSE06 missed the measured gap by 0.35 eV on average, and was usually too narrow."}, "notes": ["HSE06's band edges were sought on its k-mesh, at points where the ground state's bands lie at or near their edges, and where its own levels pointed to a narrower gap. So a place that symmetry doesn't fix is usually taken from those bands, and is only rough.", "Coordinates of k are in the reciprocal axes of the conventional cell."], "values": {"band_gap_eV": 0.85, "gap_type": "indirect, but nearly direct", "valence_top_at": "near k = (1, 0, −0.33)", "conduction_bottom_at": "zone-boundary point k = (1, 0, −0.5)", "least_direct_gap_eV": 0.87, "least_direct_gap_at": "near k = (1, 0, −0.44)", "band_gap_with_spin_orbit_eV": 0.85}, "structure": {"cell": {"a": 13.775, "b": 3.644, "c": 15.37, "beta": 98.11}, "sites": [["Ag", "2a", 0, 0, 0], ["Ag", "2d", 0, 0.5, 0.5], ["As", "4i", 0.0069, 0, 0.2891], ["As", "4i", 0.2765, 0, 0.6304], ["As", "4i", 0.2919, 0, 0.1018], ["S", "4i", 0.0804, 0, 0.8598], ["S", "4i", 0.146, 0, 0.4372], ["S", "4i", 0.3381, 0, 0.9655], ["S", "4i", 0.3661, 0, 0.7607], ["S", "4i", 0.4132, 0, 0.3464]], "relaxed_in": "r²SCAN", "starting_structure": "a guess, made by putting other elements into another crystal's structure, and relaxing or resizing it with learned potentials"}, "ground_state": {"method": "r²SCAN", "program": "dft", "energy_above_hull_meV_per_atom": 84, "band_gap_eV": 0.46, "magnetic_order": "none"}, "notes_on_the_results": {"notes": ["At their nearest, the two edges' k-points lie 0.07 Å⁻¹ apart.", "Spin–orbit coupling doesn't change the gap in r²SCAN on this structure, and so is taken not to change HSE06's."]}, "run_times": {"this_property": ["HSE06 single point with band energies (18 atoms, 40 k-points, bands at 4 k-points): 39 s on 16 vCPUs (AMD EPYC).", "HSE06 single point (18 atoms, 40 k-points): 33 s on 16 vCPUs (AMD EPYC).", "r²SCAN+SOC single point with band energies (18 atoms, 48 k-points, with a search for the band edges over many further k-points): 24 s on 16 vCPUs (AMD EPYC).", "Together these used 26 vCPU-minutes.", "Of these, the runs added for a study of the band edges with spin–orbit coupling (methods run: r²SCAN+SOC) used 6.4 vCPU-minutes.", "A calculation may also rest on runs that weren't added for it."]}}